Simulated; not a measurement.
{"film": "amorphous InGaZnO₄ of low density (5.53 g/cm³)", "defect": "one added Cl", "series": "Added Cl atoms in amorphous InGaZnO₄ of low density (5.53 g/cm³), from site to site", "method": "Plane-wave PAW DFT in our DFT code, at the one k-point (¼, ¼, ¼) and at the film's own fixed lattice. r²SCAN found the structures, with the middle of a smooth cutoff at 330 eV in the searches and then at 540 eV. HSE06, DD-PBE0 and HISS are single points at those structures, at 510 eV. DD-PBE0 has 1/ε∞ = 0.292 of exact exchange, by the film's calculated ε∞, and HISS is a double range-separated hybrid. An even number of electrons was relaxed without spin, and then tested for a lower magnetic state in r²SCAN, but not in the hybrids. \"HSE06, relaxed\" is no single point, but has each structure converged again in HSE06. At each charge DFT relaxed starting structures about the site. Where a first round of those gave a form of the wanted sort, with an even number of electrons, a learned potential proposed more. The lowest form of that sort was taken, which needn't be the lowest in the cell. Where hops were searched, it then settled, step by step, into any lower minimum that it reaches with its charge kept, either over less than 0.2 eV or, if that minimum is no hop away, by a way no higher than its lowest hop. The film wasn't annealed about it. Only the ion Cl⁻ was searched, between the film's atoms or in the place of an O that it pushes out. The first starts lay within about 3.5 Å of the chosen O, and were followed wherever they relaxed to. A hop moves the defect by over 1.5 Å, or changes which anions are bonded to each other. It keeps its charge all the way, and in r²SCAN has a barrier back of at least 0.15 eV. Ways on which the charge leaves for a band weren't aimed at, and don't count. A move of under 2.5 Å counts only if the ion both loses a metal and gains one. Changing places with an O was hardly searched. A hop may only cross the void that it's in, and leaving that can take several times as much, so the lowest doesn't show how mobile it is. A hop's barrier is r²SCAN's highest saddle over the start, with no zero-point energy or correction for images. Where it has several, those within 0.1 eV of that one were tested too, and some lower ones, as where its prefactor is large. Its rate adds the waiting time over any of them that lengthens the wait by a quarter or more in some method. An untested one may still be the slowest. A rate is along that one way, and counts no time in any minimum but the start. A hop's end may fall further. A single hop may be undone, so these aren't the activation energies of diffusion. Climbing-image nudged elastic bands (NEBs) ran towards the likeliest neighbouring minima. A saddle was sought at each hump, and any that converged was relaxed down both sides, until saddles, or NEBs with no hump, joined the two ends, or a few rounds had run. The lowest hops found are given, with each sort of end in turn. Rates are from harmonic transition-state theory with quantum modes and no thermal expansion, times Skodje and Truhlar's tunnelling factor for a parabolic barrier. A prefactor is one saddle's rate divided by exp(−barrier/kT), so it includes the zero-point energy, which the barrier leaves out. Every method's rate has r²SCAN's prefactor, in which any other mode within 15 cm⁻¹ of zero counts as 15. The modes are the whole cell's, at the lower cutoff. Structures and charges are r²SCAN's. A way that was still unjoined after a few rounds of NEBs was dropped, unless those put it under every joined hop, in which case more were run. In, Ga and Zn count as bonded to O, F or N within 2.65, 2.35 and 2.5 Å, and to Cl within 0.35 more. Two anions are bonded within 2.1 Å, or 2.3 with Cl. A metal's count of O leaves out an added O₂. Its bond to O is broken or made if it passes that length by 0.15 Å on both sides.", "film's_making": "The film is modelled by 8 cubic, periodic and stoichiometric cells of 168 atoms, with no surface and no hydrogen of their own. A learned potential cooled each from a melt, at 10 K/ps from 1,900 to 700 K, in a swollen box that it then released, which left it less dense, with wider voids. r²SCAN relaxed the cells to zero pressure, though a cube keeps a shear stress of about 1 GPa, and aged them: it put a vacancy (neutral, and +2) or a proton at each O, or a hydride beside each metal atom, relaxed, undid that and relaxed again, and kept any form that was over 0.04 eV lower with no O–O or metal–metal bond. A wider search can still find lower ones. A sputtered or ALD film isn't made so, and its structure may differ.", "known_errors": "At 14 sites of seven such defects in two compositions, r²SCAN's search was repeated with about twice the starts and paths. Two, of F and Cl in an O's place, found lower starts and hadn't ended. Of the others' 14 lowest barriers, eight stayed within 0.05 eV, and six fell, by 3 to 23%, so a lower hop is often missed. Converged again in cells four times as large, in r²SCAN at the lower cutoff, 13 barriers moved by 0.06 eV (root mean square; 4% of their mean), and one of them by about 20%. Another, which moves 26 atoms, didn't converge there. At the same structures, 94 r²SCAN barriers, none of them O₂'s, differed in VASP by 0.05 eV (root mean square; 4% of their mean), and the oxide ion's by 9%. Against the RPA at the same structures, 131 barriers of F, Cl, N₂ and the oxide ion differed by 8% in r²SCAN, 4% in HSE06, 5% in DD-PBE0 and 14% in HISS (root mean squares, over their mean of 1.3 eV). These defects' prefactors weren't tested, and nor was the harmonic approximation.", "lab_check": "We know of no measured barrier or rate that is surely this defect's, so these values are unchecked.", "cell": {"atoms": "In24 Ga24 Zn24 O96", "side_Å": 13.11, "film's_density_g/cm³": 5.53}, "site": "cell 1, site 111, an O that was chosen at random, apart from its cell's others", "charges": [{"charge": "−1", "start": {"it_is": "a chloride ion", "its_anions": [{"atom": "Cl", "its_metals_(and_how_many_O_each_has)": "Zn at 2.37 Å (3 O), In at 2.57 Å (4 O), Zn at 2.73 Å (5 O)", "Bader_charge_e": -0.64}]}, "search": "65 relaxations at neighbouring places, 101 NEBs and 61 saddles, some of which may be the same", "hops": [{"hop": "Cl moves to another place", "its_move_Å": 1.63, "its_metals": {"kept": "Zn", "lost": "InZn", "gained": "In"}, "saddles_on_the_way": 2, "film's_change": {"furthest_move": "O by 2.67 Å", "move_over_0.5_Å": "8 O, 1 Cl, 4 In, 2 Ga and 4 Zn", "bonds_broken": "8 In–O, 3 Ga–O and 4 Zn–O", "bonds_made": "3 In–O, 2 Ga–O and 4 Zn–O"}, "saddle": {"its_unstable_mode_moves_most": "O", "its_anions": [{"atom": "Cl", "its_metals_(and_how_many_O_each_has)": "Zn at 2.23 Å (3 O), Zn at 2.71 Å (5 O)", "Bader_charge_e": -0.66}], "moving_O's_metals": "In at 1.99 Å (4 O), In at 2.04 Å (5 O), Zn at 2.10 Å (5 O)", "atoms_within_3.5_Å_of_the_moving_O_xyz": "O 0.00 0.00 0.00; In 0.13 1.95 -0.36; In 1.56 -1.26 0.36; Zn -1.42 -1.51 -0.30; O 0.20 -2.20 -1.31; In 0.29 -0.45 -2.67; O -0.75 1.41 -2.24; O -2.80 -0.18 -0.15; O 3.01 0.10 -0.06; Cl 0.29 0.79 3.10; Zn -2.63 1.13 -1.50; O -0.99 -2.97 1.13; O 1.70 -1.87 2.32; Ga -3.08 0.38 1.53", "imaginary_wavenumber_cm⁻¹": 100}, "end": {"it_is": "a chloride ion", "its_anions": [{"atom": "Cl", "its_metals_(and_how_many_O_each_has)": "Zn at 2.23 Å (3 O), In at 2.79 Å (4 O)", "Bader_charge_e": -0.64}]}, "end_over_the_start_eV": {"r²SCAN": 1.11, "HSE06": 1.0, "DD-PBE0": 0.97, "HISS": 0.87}, "barrier_eV": {"r²SCAN": 1.41, "HSE06": 1.38, "DD-PBE0": 1.37, "HISS": 1.36, "HSE06, relaxed": 1.39}, "barrier's_range_across_methods": {"eV": 0.05, "percent_of_their_mean": 4}, "zero-point_change_eV": 0.01, "rates": {"100 °C": {"prefactor_THz": 8.2, "log10_of_the_rate_per_second": {"r²SCAN": -6.2, "HSE06": -5.8, "DD-PBE0": -5.5, "HISS": -5.5, "HSE06, relaxed": -5.9}, "range_in_decades": 0.7}, "250 °C": {"prefactor_THz": 9.6, "log10_of_the_rate_per_second": {"r²SCAN": -0.6, "HSE06": -0.3, "DD-PBE0": -0.2, "HISS": -0.1, "HSE06, relaxed": -0.4}, "range_in_decades": 0.5}, "400 °C": {"prefactor_THz": 10.0, "log10_of_the_rate_per_second": {"r²SCAN": 2.4, "HSE06": 2.7, "DD-PBE0": 2.8, "HISS": 2.8, "HSE06, relaxed": 2.6}, "range_in_decades": 0.4}}, "notes": ["At the end, relaxing in HSE06 led to another structure, with a move of 0.9 Å, so that has no value.", "Much of the cell rearranges on the way, so its barrier and prefactor may depend strongly on the cell's size."]}, {"hop": "Cl moves to another place", "its_move_Å": 4.09, "its_metals": {"kept": "Zn", "lost": "InZn", "gained": "InGa"}, "saddles_on_the_way": 4, "film's_change": {"furthest_move": "Cl by 4.09 Å", "move_over_0.5_Å": "1 Cl, 20 O, 2 In, 4 Ga and 3 Zn", "bonds_broken": "9 In–O, 3 Ga–O and 4 Zn–O", "bonds_made": "9 In–O, 3 Ga–O and 2 Zn–O"}, "saddle": {"its_unstable_mode_moves_most": "Cl", "its_anions": [{"atom": "Cl", "its_metals_(and_how_many_O_each_has)": "Zn at 2.14 Å (3 O), In at 2.54 Å (5 O), Ga at 2.60 Å (5 O)", "Bader_charge_e": -0.63}], "atoms_within_3.5_Å_of_the_moving_Cl_xyz": "Cl 0.00 0.00 0.00; Zn -1.91 -0.07 -0.95; In -0.23 0.22 2.53; O 1.93 0.28 1.69; Ga 2.33 1.17 0.07; O -1.12 0.11 -2.73; O -2.27 0.10 1.88; O 0.71 -2.50 -1.45; Zn 2.12 -2.09 -0.10; O 2.80 -0.55 -1.08; O 1.65 2.09 -1.52; Zn 0.17 1.51 -2.73; O 1.43 2.89 0.86; O -3.12 -1.41 -0.44", "imaginary_wavenumber_cm⁻¹": 43}, "end": {"it_is": "a chloride ion", "its_anions": [{"atom": "Cl", "its_metals_(and_how_many_O_each_has)": "Zn at 2.22 Å (3 O), Ga at 2.50 Å (5 O), In at 2.64 Å (5 O)", "Bader_charge_e": -0.67}]}, "end_over_the_start_eV": {"r²SCAN": 1.92, "HSE06": 2.03, "DD-PBE0": 2.05, "HISS": 2.19, "HSE06, relaxed": 2.05}, "barrier_eV": {"r²SCAN": 2.41, "HSE06": 2.55, "DD-PBE0": 2.56, "HISS": 2.67, "HSE06, relaxed": 2.56}, "barrier's_range_across_methods": {"eV": 0.25, "percent_of_their_mean": 10}, "zero-point_change_eV": 0.03, "rates": {"100 °C": {"prefactor_THz": 0.012, "log10_of_the_rate_per_second": {"r²SCAN": -22.5, "HSE06": -24.3, "DD-PBE0": -24.5, "HISS": -25.9, "HSE06, relaxed": -24.5}, "range_in_decades": 3.4}, "250 °C": {"prefactor_THz": 0.012, "log10_of_the_rate_per_second": {"r²SCAN": -13.2, "HSE06": -14.4, "DD-PBE0": -14.6, "HISS": -15.6, "HSE06, relaxed": -14.5}, "range_in_decades": 2.4}, "400 °C": {"prefactor_THz": 0.012, "log10_of_the_rate_per_second": {"r²SCAN": -8.0, "HSE06": -9.0, "DD-PBE0": -9.1, "HISS": -9.9, "HSE06, relaxed": -9.1}, "range_in_decades": 1.9}}, "notes": ["Much of the cell rearranges on the way, so its barrier and prefactor may depend strongly on the cell's size."]}], "barriers_of_the_other_hops_that_were_found,_in_r²SCAN_at_the_lower_cutoff_eV": [3.02, 3.48], "notes": ["While its hops were searched, it settled 0.54 eV under the first search's lowest form, in r²SCAN, and they start from there."]}], "note_on_the_runs": "A run of rough relaxations has up to four, with the time of all and the steps of the longest.", "run_times": ["rough r²SCAN relaxations of a search, in our DFT code, 19 runs (169 atoms): 193 to 1,298 s each on 4 vCPUs (AMD EPYC, AMD EPYC 9755, Intel Xeon).", "rough r²SCAN bands, with their saddles and descents, in our DFT code, 101 runs (169 atoms): 250 to 6,617 s each on 4 vCPUs (AMD EPYC, AMD EPYC 9755, Intel Xeon).", "r²SCAN saddle search and single point, in our DFT code, 2 runs (169 atoms): 430 to 440 s each on 8 vCPUs (Intel Xeon).", "single points in HSE06, DD-PBE0, HISS, with the search for lower states, in our DFT code, 4 runs (169 atoms): 48 to 67 s each on one H100.", "HSE06 saddle search and single point, in our DFT code, 2 runs (169 atoms): 35 to 43 s each on one H100.", "r²SCAN relaxation and single point, in our DFT code, 2 runs (169 atoms): 218 to 384 s each on 8 vCPUs (AMD EPYC, Intel Xeon).", "HSE06 relaxation and single point, in our DFT code, 2 runs (169 atoms): 25 to 26 s each on one H100.", "the whole cell's rough r²SCAN force constants, by finite differences, in our DFT code, 4 runs (169 atoms): 186 to 237 s each on one H100.", "single points in r²SCAN, HSE06, DD-PBE0, HISS, with the search for lower states, in our DFT code, 2 runs (169 atoms): 45 to 46 s each on one H100."]}